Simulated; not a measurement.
{"property": "local vibrational modes of a defect", "host": "hafnon, HfSiO₄", "formula": "HfSiO4", "defect": "N on a site of O paired with Y on a site of Hf", "symbol": "N_O–Y_Hf", "charge": "0", "space_group_of_the_host": "I4_1/amd", "series": ["Local modes of N on a site of O paired with another defect, in hafnon, HfSiO₄", "Local modes of N_O–Y_Hf in hafnon, HfSiO₄, by charge", "Local modes of N_O–Y_Hf(0) across hosts"], "method": "Every value is calculated by DFT, and not measured, in the plane-wave PAW program VASP 6.6.1, and is in the meta-GGA r²SCAN unless it's under another method's name. The cell has 96 sites, on the lattice of r²SCAN in our DFT code, with one mean-value k-point, a cutoff of 500 eV and the PAW files Hf_sv_GW, N_GW_new, O_GW_new, Si and Y_sv. Each run began with a rough one in PBEsol. The form and spin that it starts from were the lowest at this charge in HSE06, in a search of many sites, shapes and spins in our DFT code, on an earlier build, in which this charge is stable for some Fermi levels. That leaves out states whose carrier spreads into the host's bands. Such a search misses a lower form in about 4% of cases. r²SCAN relaxed that start, and moved the light atom (N#1) by ±0.02 Å along three axes. The other force constants began as the perfect supercell's in r²SCAN, with guessed springs for new bonds. Those that a local mode needs were then calculated, by further moves along it, until at least 95% of it lay along calculated moves. That analysis is by our own code. To compare methods, the screened hybrid HSE06 and the GGAs PBEsol and RPBE were each set to relax the defect in that cell, and to move it there along the highest of those modes, up to three (only the highest of a degenerate set), allowing for a small change in their shape. All keep that one lattice. Each method's own would change its values. There is no dispersion term, spin–orbit coupling, temperature or zero-point expansion of the lattice.", "lab_check": "For modes of heavier atoms, r²SCAN passed a check against 45 measured lines in semiconductors, with none in an oxide. It found no mode for one. Its harmonic values of the rest were 2.0% off on average and 9% at worst, and its changes between defects in one host were 8% off, with the right sign in 269 of the 270 that were over 3%. HSE06 was about 2% off, and PBEsol and RPBE 3 to 4% too low. Over both H and heavier atoms, 45 isotope shifts were 4.6% off. Most of the measured lines were read in abstracts, reviews and tables, and no mode in a gap of the host's bands was among them.", "known_error": "In 95 defects in oxides, nitrides and other crystals with wide gaps, a cell of about twice this size changed local modes by 0.5% on average and 2.6% at most, but for one that relaxed otherwise. A 2×2×2 k-mesh changed those of about 120 defects by 0.2% on average and 3% at most. Harder PAW files at 950 eV changed 115 defects' modes by 0.5% on average and 7% at most. Moving every atom changed three defects' by at most 0.2%. A mode near a band's edge can count as local in one cell and not in another, and one can be missed if it's weakly localised, above all in a gap, or if it lies mostly on a displaced neighbour. Under 1,000 cm⁻¹ HSE06's values, which come from its forces, are now and then rough. ", "definitions": "A local mode here lies outside the perfect crystal's phonon bands (over 1% above their top, or in a gap and 2.5% clear of them), and has at least 30% of its kinetic energy on the light atoms and their neighbours. The defect's other atoms may have modes of their own, which are given apart, and only where they were calculated and lie over 2% above the bands. The point group is that of the atoms within about 3 Å of the defect, to 0.05 Å. Modes that it makes degenerate are given as one, at their mean, since the cell's shape and its k-points can split them, and can lower the point group too. Wavenumbers are harmonic unless they're called anharmonic, and are for each element's commonest isotope. Whether a mode shows in infrared absorption or Raman scattering isn't calculated. A light atom's force constants and own wavenumbers are with every other atom held, along its three principal axes, and aren't lines of a spectrum. Its quartiles are those of the wavenumbers among which its kinetic energy along that axis is shared once all atoms move. Inside the host's bands these are rough, since they rest mostly on the perfect crystal's force constants, and are no sharp lines. A small v is a vacancy.", "structure_in_r²SCAN": {"shape": "One N lies 0.31 Å from a 3-fold site of O, with 1 Si at 1.76 Å, 1 Hf at 2.20 Å and 1 Y at 2.65 Å. One Y lies on an 8-fold site of Hf, with 7 O at 2.18 to 2.37 Å and 1 N at 2.65 Å. Those two atoms are 2.65 Å apart.", "point_group": "Cs", "atoms_Å": {"N#1": "0.000 0.000 0.000", "Si#2": "0.000 -1.495 -0.920", "Hf#3": "0.000 2.075 0.747", "Y#4": "0.000 -1.377 2.260"}, "largest_force_left_eV/Å": 0.006}, "electrons_in_r²SCAN": {"net_spin_μB": 2, "moments_in_the_atoms'_spheres_μB": {"N#1": 1.18}, "least_gap_within_one_spin_at_the_k_point_eV": 1.49, "energies_of_other_net_spins_above_it_unrelaxed_eV": {"0 μB, with every electron paired (opposed spins weren't tried, and may lie lower)": 1.37, "4 μB": 5.99}}, "top_of_the_host's_phonon_bands_in_r²SCAN": "1117 cm⁻¹, from the force constants of a perfect cell of 180 sites. Those lack the long-range field of the longest longitudinal optical waves, which may lie higher, or in a gap. Without that field a gap among the optical bands can also close, and a mode in it then isn't listed.", "local_modes": [{"r²SCAN_wavenumber_cm⁻¹": 851, "degeneracy": 1, "lies": "in the gap between the host's phonon bands, from 681 to 877 cm⁻¹", "motion": "It mainly stretches Si#2–N#1.", "shares_of_its_kinetic_energy": {"N#1": 0.74, "Si#2": 0.2}, "moves_for_a_longest_of_1": {"N#1": "0.00 0.86 0.51", "Si#2": "0.00 -0.31 -0.19"}, "changes_of_bonds_with_those_moves": {"N#1–Si#2": 1.37, "N#1–Hf#3": -1.0}, "direction_of_N#1's_move": "60° from the c axis", "isotopes_in_r²SCAN": [{"change": "¹⁵N in place of ¹⁴N at N#1", "wavenumber_cm⁻¹": 830, "shift_cm⁻¹": -21.3}, {"change": "³⁰Si in place of ²⁸Si at Si#2", "wavenumber_cm⁻¹": 845, "shift_cm⁻¹": -5.7}], "by_method_cm⁻¹": {"r²SCAN": 851, "HSE06": 836, "PBEsol": 862, "RPBE": 876}, "methods'_range_as_%_of_their_mean": 4.7}], "light_atoms_in_r²SCAN": [{"atom": "N#1", "neighbours_Å": {"Si#2": 1.755, "Hf#3": 2.205, "Y#4": 2.647}, "principal_axes": [{"axis": "0.00 0.87 0.50", "force_constant_eV/Å²": 30.7, "own_wavenumber_cm⁻¹": 772, "quartiles_cm⁻¹": [850, 850, 850]}, {"axis": "0.00 0.50 -0.87", "force_constant_eV/Å²": 7.27, "own_wavenumber_cm⁻¹": 376, "quartiles_cm⁻¹": [300, 350, 440]}, {"axis": "1.00 0.00 0.00", "force_constant_eV/Å²": 3.28, "own_wavenumber_cm⁻¹": 252, "quartiles_cm⁻¹": [180, 210, 270]}]}], "bonds_by_method_Å": {"N#1–Si#2": {"r²SCAN": 1.755, "HSE06": 1.768, "PBEsol": 1.743, "RPBE": 1.741}}, "host_crystal": {"primitive_cell_Å": ["3.2906 3.2906 2.9854", "-3.2906 -3.2906 2.9854", "3.2906 -3.2906 -2.9854"], "supercell_matrices": {"96 sites": [[-2, 0, 0], [0, 0, -2], [-2, -2, -2]]}}, "run_times": ["r²SCAN relaxation, force constants and local modes, in VASP, in the small cell (96 atoms): 3,088 s on 16 vCPUs (Intel Xeon).", "HSE06 relaxation and displacements, in VASP, in the small cell (96 atoms): 5,042 s on 32 vCPUs (AMD EPYC).", "PBEsol relaxation and displacements, in VASP, in the small cell (96 atoms): 831 s on 16 vCPUs (AMD EPYC).", "RPBE relaxation and displacements, in VASP, in the small cell (96 atoms): 786 s on 16 vCPUs (AMD EPYC).", "r²SCAN single point at another spin, in VASP, in the small cell (96 atoms): 350 s on 16 vCPUs (Intel Xeon).", "r²SCAN single point at another spin, in VASP, in the small cell, begun again by direct minimisation as density mixing had failed (96 atoms): 2,241 s on 16 vCPUs (AMD EPYC)."]}